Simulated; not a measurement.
{"series": "Adsorption of compounds of Co on α-cristobalite SiO₂(101) with 2.4 OSiMe₃ and 2.4 OH per nm²", "what_changes": "the ligands", "about": "These values are gathered from the members' own records, and the series may have further members that aren't given here. A pair of members is compared in the methods that have both. The methods disagree on it if two put it in opposite orders, each by more than any stated margin, and it's otherwise too close to tell if one is within that margin. Signs are counted likewise. A percentage is null where the mean size is within the margin. Agreement between methods doesn't show that they're right.", "quantities": [{"quantity": "adsorption energy, in eV", "methods_and_checks": ["Plane-wave PAW DFT, with one adsorbate in a periodic slab's cell. A learned potential proposed the poses, r²SCAN+rVV10 relaxed the best, and the other functionals took its lowest structure, which they relaxed again on metals and left as it was elsewhere, so another form may be lower in them. Each value is for the lowest structure found in which the adsorbate stays whole, counted from the clean slab and the free adsorbate, and is negative for binding. A member that reacted in every start, or in effect in its lowest structure, is missing. Reactions weren't searched for and no barrier was calculated, so a member with no remark on a lower product may be only metastable too. Members can also differ in their cell, as each one's coverage shows, and unlike surfaces in their slab's thickness and in how fully they're ended."], "members": [{"member": "Co(CO)3(NO)", "note": "0.6 per nm²; no bond to the surface, reaching below the outermost atoms; its class is unchecked against measurements", "r²SCAN+rVV10": -0.53, "rev-vdW-DF2": -0.41, "RPBE-D3": -0.47, "HSE06-D3": -0.52, "ωB97M-V": -0.57}, {"member": "CoCp(CO)2", "note": "0.6 per nm²; no bond to the surface, reaching below the outermost atoms; its class is unchecked against measurements", "r²SCAN+rVV10": -0.59, "rev-vdW-DF2": -0.48, "RPBE-D3": -0.53, "HSE06-D3": -0.6, "ωB97M-V": -0.66}, {"member": "CoCp2", "note": "0.6 per nm²; no bond to the surface; its class is unchecked against measurements; its own record has a doubt", "r²SCAN+rVV10": -0.45, "rev-vdW-DF2": -0.4, "RPBE-D3": -0.44, "HSE06-D3": -0.48, "ωB97M-V": -0.53}], "agreement": {"margin": 0.05, "all methods": {"on_each_member's_sign": {"agree": 3, "disagree": 0}, "on_each_pair's_order": {"agree": 2, "disagree": 0, "too_close_to_tell": 1}}, "rev-vdW-DF2 against r²SCAN+rVV10": {"on_each_member's_sign": {"agree": 3, "disagree": 0}, "on_each_pair's_order": {"agree": 2, "disagree": 0, "too_close_to_tell": 1}, "mean_difference": 0.0933, "mean_absolute_difference_as_percent_of_the_mean_size": 17.8, "mean_absolute_difference_in_changes_between_members_as_percent_of_their_mean_size": 50.0}, "RPBE-D3 against r²SCAN+rVV10": {"on_each_member's_sign": {"agree": 3, "disagree": 0}, "on_each_pair's_order": {"agree": 2, "disagree": 0, "too_close_to_tell": 1}, "mean_difference": 0.0433, "mean_absolute_difference_as_percent_of_the_mean_size": 8.3, "mean_absolute_difference_in_changes_between_members_as_percent_of_their_mean_size": 35.7}, "HSE06-D3 against r²SCAN+rVV10": {"on_each_member's_sign": {"agree": 3, "disagree": 0}, "on_each_pair's_order": {"agree": 2, "disagree": 0, "too_close_to_tell": 1}, "mean_difference": -0.01, "mean_absolute_difference_as_percent_of_the_mean_size": 3.2, "mean_absolute_difference_in_changes_between_members_as_percent_of_their_mean_size": 28.6}, "ωB97M-V against r²SCAN+rVV10": {"on_each_member's_sign": {"agree": 3, "disagree": 0}, "on_each_pair's_order": {"agree": 2, "disagree": 0, "too_close_to_tell": 1}, "mean_difference": -0.0633, "mean_absolute_difference_as_percent_of_the_mean_size": 12.1, "mean_absolute_difference_in_changes_between_members_as_percent_of_their_mean_size": 28.6}}}]}